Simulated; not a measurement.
{"material": "Fm-3m PbSe(110) on P-4m2 Si₃Ge(112) [diamond structure (110)]", "family": "junctions of semiconductors and insulators", "design": {"substrate": "Si3Ge", "film": "PbSe", "fit": 1}, "method": "One abrupt interface between two stoichiometric slabs in vacuum, at 0 K, with the film strained to the substrate. Indices are on the axes of each space group's standard setting. Each crystal was relaxed beforehand in r²SCAN+rVV10 in VASP. The learned potential PET-MAD ranked its faces and endings, and with D3 chose the arrangement, and but for magnetic metals and some other magnets set the film's thinning and inner displacements and each slab's far face, which DFT holds as they are. r²SCAN+rVV10 in our DFT code (PAW, 480 eV, dipole correction) relaxed up to 6 Å on each side of the interface, and the same atoms of each slab alone, for up to three pairs of endings. The values are those of the pair with the highest work of separation less the cost of its two cuts, which is the potential's less what the bare slabs gain in DFT. Band edges are those of the unstrained bulk crystals in HSE06, plus any spin–orbit shift, lined up by the atoms' potentials in each slab's middle, and followed to the interface along any field there. The spin–orbit shifts of PbSe are HSE06's own, on that build. They're how far the whole zone's edges move, against the mean potential, when the coupling is turned on. The spin–orbit shifts of Si₃Ge are from r²SCAN in VASP.", "check_against_measurements": {"summary": "The valence offsets were compared with published measurements on 103 pairs, whatever face was measured, and the conduction offsets on 40, many of them derived from measured gaps. They were 0.91 and 0.93 eV off (root mean square). Half of the valence offsets were within 0.38 eV, but 19 missed by over 1 eV, and the worst by 3.9 eV. Sorted afterwards, those with a face that is said to be made neutral by a partly filled plane, or with a warning of a field, did no better than predicting no change, and those with a gap of over 6 eV were about 1.2 eV off. The work and the dipole are unchecked. About a fifth of the library was added after this comparison: most of its magnets, ordered alloys and semimetals, every crystal of over 24 atoms, and those with Pr, Nd or a noble gas.", "properties": {"valence offset": {"bar": "missed, with a mean error in a change of 0.92 eV, against a bar of 0.35 and 1.76 for predicting no change", "least_change_taken_as_resolved": "0.95 eV"}, "conduction offset": {"bar": "missed, with a mean error in a change of 0.70 eV, against a bar of 0.35 and 1.42 for predicting no change", "least_change_taken_as_resolved": "0.95 eV"}}}, "known_limit": "Our DFT code often warns that a k-mesh, which is shifted off Γ, lacks the crystal's symmetry. For 107 bulk crystals with that warning, the HSE06 gaps were within 0.1 eV of VASP's. Its effect on the slabs is untested.", "warnings": ["Si₃Ge is a small ordered cell, which stands for a crystal whose mixed atoms are usually disordered. Its gap and band edges may differ from a random one's by a few tenths of an eV.", "Nothing tests how far the two crystals would react in time, or whether this interface could be grown. Other faces, endings or oxygen contents can give very different values."], "caution": "Some of these results are doubtful; see the notes after them.", "substrate": {"formula": "Si3Ge", "space_group": "P-4m2", "lattice_lengths_A": [3.868, 3.868, 5.496], "face": "(112)", "cells_in_the_ending": 1, "outer_planes_before_relaxing": "Si₃Ge, Si₃Ge at 2.0 Å", "on_the_relaxed_bare_face": "each element's outermost atom lies at a depth of 0.0 Å for Ge and 0.3 Å for Si", "hse06_gap_eV": 0.82, "r2scan_rvv10_gap_without_spin_orbit_coupling_eV": 0.47, "spin_orbit_coupling_included": true, "bare_ionisation_energy_eV": 5.23, "bare_electron_affinity_eV": 4.41}, "film": {"formula": "PbSe", "space_group": "Fm-3m", "lattice_lengths_A": [6.145, 6.145, 6.145], "face": "(110)", "cells_in_the_ending": 1, "outer_planes_before_relaxing": "PbSe, PbSe at 2.2 Å", "on_the_relaxed_bare_face": "each element's outermost atom lies at a depth of 0.0 Å for Se and 0.0 Å for Pb", "note": "The lattice lengths are the unstrained crystal's, and the bare levels the strained film's.", "hse06_gap_eV": 0.15, "r2scan_rvv10_gap_without_spin_orbit_coupling_eV": 0.57, "spin_orbit_coupling_included": true, "bare_ionisation_energy_eV": 4.69, "bare_electron_affinity_eV": 4.53}, "fit": "3 cells of PbSe(110) on 2 of Si₃Ge(112), with [1-1-2] along [11-1], in 84.8 Å² and 170 atoms; the film is strained by +3.0% and +2.8% in the plane and −2.4% along its normal", "values": {"valence_offset_eV": -0.16, "conduction_offset_eV": -0.83, "work_of_separation_J_per_m2": 1.25, "shortest_distance_across_A": 2.32, "interface_dipole_eV": -0.69, "alignment": "a broken gap (type III), with the lower conduction edge in PbSe and the higher valence edge in Si₃Ge"}, "standard_errors": {}, "definitions": {"valence_offset_eV": "The film's valence edge less the substrate's.", "conduction_offset_eV": "The film's conduction edge less the substrate's.", "work_of_separation_J_per_m2": "The energy to part the interface into two relaxed slabs, with the film still strained.", "shortest_distance_across_A": "The shortest distance between an atom of the substrate and one of the film.", "interface_dipole_eV": "How far joining raises the film's levels against the substrate's, from where a common vacuum level puts them."}, "search": ["the learned potential PET-MAD, with D3's dispersion, relaxed 32 placings, and has a work of separation of 1.21 J/m² for this one", "Si₃Ge ends, before relaxing and in one cell of its face, in Si₃Ge, Si₃Ge at 2.0 Å", "PbSe ends, before relaxing and in one cell of its face, in PbSe, PbSe at 2.2 Å", "Si₃Ge's indices are on its ordered cell's axes, and its (112) is the (110) face of its parent diamond structure", "the far face of Si₃Ge, away from the interface, is capped with hydrogen, which the count of atoms includes"], "other_endings": [], "bonding": "shortest distance across 2.32 Å (Se–Si, the film's atom first); contacts within 1.17 times their covalent radii and 0.7 Å of both atoms' shortest: Se–Si 3.5 per nm² at 2.32–2.33 Å, Pb–Si 3.5 per nm² at 2.81–2.95 Å, Pb–Ge 2.4 per nm² at 2.86–2.91 Å", "structure": {"cell_A": [[0.0, 7.754, 0.0], [-10.941, 0.0, 0.0], [0.0, 0.0, 60.48]], "symbols": "Si Ge Si Si Si Ge Si Si Si Ge Si Si Si Ge Si Si Si Ge Si Si Si Ge Si Si Si Ge Si Si Si Ge Si Si Si Ge Si Si Si Ge Si Si Si Ge Si Si Si Ge Si Si H H H H Si Ge Si Si Si Ge Si Si Si Ge Si Si Si Ge Si Si Si Ge Si Si Si Ge Si Si Si Ge Si Si Si Ge Si Si Si Ge Si Si Si Ge Si Si Si Ge Si Si Si Ge Si Si H H H H Pb Se Pb Se Pb Se Pb Se Pb Se Pb Se Pb Se Pb Se Pb Se Pb Se Pb Se Pb Se Pb Se Pb Se Pb Se Pb Se Pb Se Pb Se Pb Se Pb Se Pb Se Pb Se Pb Se Pb Se Pb Se Pb Se Pb Se Pb Se Pb Se Pb Se Pb Se Pb Se Pb Se", "substrate_atoms": 104, "positions_from_the_learned_potential_A": [[-4.06, 3.8, 8.44], [-2.75, 5.78, 8.46], [-2.75, 1.87, 8.47], [-4.12, 7.72, 8.47], [-1.36, 1.85, 10.36], [-5.46, 3.82, 10.37], [-5.47, 7.69, 10.39], [-1.37, 5.77, 10.39], [-4.1, 7.66, 12.29], [-2.74, 1.87, 12.31], [-2.73, 5.75, 12.31], [-4.1, 3.84, 12.33], [-1.37, 5.72, 14.23], [-5.47, 7.68, 14.25], [-5.47, 3.8, 14.25], [-1.37, 1.89, 14.27], [-4.1, 3.79, 16.17], [-2.74, 5.75, 16.19], [-2.74, 1.88, 16.19], [-4.1, 7.71, 16.2], [-1.37, 1.86, 18.1], [-5.47, 3.82, 18.12], [-5.47, 7.7, 18.12], [-1.37, 5.78, 18.14], [-4.1, 7.69, 20.04], [-2.74, 1.89, 20.06], [-2.74, 5.77, 20.06], [-4.1, 3.85, 20.08], [-1.37, 5.76, 21.98], [-5.47, 7.72, 22.0], [-5.47, 3.84, 22.0], [-1.37, 1.92, 22.02], [-4.1, 3.83, 23.92], [-2.74, 5.79, 23.94], [-2.74, 1.91, 23.94], [-4.1, 7.75, 23.96], [-1.42, 1.88, 25.91], [-5.43, 3.85, 25.93], [-5.47, 7.73, 25.86], [-1.39, 5.78, 25.92], [-4.15, 7.66, 27.81], [-2.81, 1.88, 27.91], [-2.73, 5.79, 27.87], [-4.14, 3.87, 28.0], [-1.37, 5.88, 29.8], [-5.35, 7.62, 29.87], [-5.7, 3.77, 29.87], [-1.23, 1.93, 29.72], [-4.94, 3.8, 7.23], [-1.85, 5.8, 7.21], [-1.89, 1.84, 7.25], [-4.99, 7.72, 7.26], [-9.53, 3.8, 8.44], [-8.22, 5.78, 8.46], [-8.22, 1.87, 8.47], [-9.59, 7.72, 8.47], [-6.83, 1.85, 10.36], [-10.94, 3.82, 10.37], [-0.0, 7.69, 10.39], [-6.84, 5.77, 10.39], [-9.57, 7.66, 12.29], [-8.21, 1.87, 12.31], [-8.2, 5.75, 12.31], [-9.57, 3.84, 12.33], [-6.84, 5.72, 14.23], [0.0, 7.68, 14.25], [0.0, 3.8, 14.25], [-6.84, 1.89, 14.27], [-9.57, 3.79, 16.17], [-8.21, 5.75, 16.19], [-8.21, 1.88, 16.19], [-9.57, 7.71, 16.2], [-6.84, 1.86, 18.1], [0.0, 3.82, 18.12], [0.0, 7.7, 18.12], [-6.84, 5.78, 18.14], [-9.57, 7.69, 20.04], [-8.21, 1.89, 20.06], [-8.21, 5.77, 20.06], [-9.57, 3.85, 20.08], [-6.84, 5.76, 21.98], [0.0, 7.72, 22.0], [0.0, 3.84, 22.0], [-6.84, 1.92, 22.02], [-9.57, 3.83, 23.92], [-8.21, 5.79, 23.94], [-8.21, 1.91, 23.94], [-9.57, 7.75, 23.96], [-6.81, 1.9, 25.84], [-0.01, 3.82, 25.87], [-0.05, 7.72, 25.84], [-6.81, 5.81, 25.88], [-9.57, 7.71, 27.69], [-8.16, 1.87, 27.79], [-8.22, 5.8, 27.73], [-9.53, 3.85, 27.8], [-6.89, 5.78, 29.65], [-10.78, 0.02, 29.71], [-0.05, 3.92, 29.59], [-6.89, 1.72, 29.83], [-10.41, 3.8, 7.23], [-7.32, 5.8, 7.21], [-7.36, 1.84, 7.25], [-10.46, 7.72, 7.26], [-10.6, 4.35, 53.23], [-8.99, 6.63, 53.27], [-10.73, 0.3, 51.38], [-1.63, 5.43, 51.38], [-10.78, 4.1, 49.02], [-8.78, 6.92, 49.01], [-10.69, 0.34, 46.97], [-1.57, 5.51, 46.97], [-10.69, 4.22, 44.85], [-8.86, 6.81, 44.85], [-10.69, 0.34, 42.73], [-1.57, 5.51, 42.73], [-10.69, 4.22, 40.61], [-8.86, 6.81, 40.61], [-10.69, 0.34, 38.49], [-1.57, 5.51, 38.49], [-10.62, 4.26, 36.35], [-8.85, 6.85, 36.26], [-10.79, 0.29, 34.37], [-1.53, 5.65, 34.34], [-10.76, 4.16, 32.38], [-8.27, 5.89, 31.5], [-3.3, 6.94, 53.23], [-1.7, 1.46, 53.27], [-3.43, 2.88, 51.38], [-5.28, 0.26, 51.38], [-3.48, 6.68, 49.02], [-1.49, 1.75, 49.01], [-3.39, 2.93, 46.97], [-5.22, 0.34, 46.97], [-3.39, 6.81, 44.85], [-1.57, 1.64, 44.85], [-3.39, 2.93, 42.73], [-5.22, 0.34, 42.73], [-3.39, 6.81, 40.61], [-1.57, 1.64, 40.61], [-3.39, 2.93, 38.49], [-5.22, 0.34, 38.49], [-3.49, 6.79, 36.29], [-1.5, 1.64, 36.31], [-3.56, 2.71, 34.24], [-5.22, 0.36, 34.24], [-3.31, 6.76, 31.82], [-1.77, 1.79, 32.01], [-6.95, 1.77, 53.23], [-5.35, 4.04, 53.27], [-7.08, 5.47, 51.38], [-8.93, 2.84, 51.38], [-7.13, 1.51, 49.02], [-5.14, 4.34, 49.01], [-7.04, 5.51, 46.97], [-8.86, 2.93, 46.97], [-7.04, 1.64, 44.85], [-5.22, 4.22, 44.85], [-7.04, 5.51, 42.73], [-8.86, 2.93, 42.73], [-7.04, 1.64, 40.61], [-5.22, 4.22, 40.61], [-7.04, 5.51, 38.49], [-8.86, 2.93, 38.49], [-7.02, 1.57, 36.24], [-5.17, 4.22, 36.38], [-6.85, 5.35, 34.04], [-8.78, 3.09, 34.3], [-8.88, 0.89, 31.63], [-4.81, 4.21, 31.98]], "relaxed_positions_A": [[-4.06, 3.8, 8.44], [-2.75, 5.78, 8.46], [-2.75, 1.87, 8.47], [-4.12, 7.72, 8.47], [-1.36, 1.85, 10.36], [-5.46, 3.82, 10.37], [-5.47, 7.69, 10.39], [-1.37, 5.77, 10.39], [-4.1, 7.66, 12.29], [-2.74, 1.87, 12.31], [-2.73, 5.75, 12.31], [-4.1, 3.84, 12.33], [-1.37, 5.72, 14.23], [-5.47, 7.68, 14.25], [-5.47, 3.8, 14.25], [-1.37, 1.89, 14.27], [-4.1, 3.79, 16.17], [-2.74, 5.75, 16.19], [-2.74, 1.88, 16.19], [-4.1, 7.71, 16.2], [-1.37, 1.86, 18.1], [-5.47, 3.82, 18.12], [-5.47, 7.7, 18.12], [-1.37, 5.78, 18.14], [-4.1, 7.69, 20.04], [-2.74, 1.89, 20.06], [-2.74, 5.77, 20.06], [-4.1, 3.85, 20.08], [-1.37, 5.76, 21.98], [-5.47, 7.72, 22.0], [-5.47, 3.84, 22.0], [-1.37, 1.92, 22.02], [-4.1, 3.83, 23.92], [-2.74, 5.79, 23.94], [-2.74, 1.91, 23.94], [-4.1, 7.75, 23.96], [-1.41, 1.89, 25.91], [-5.43, 3.86, 25.92], [-5.46, 7.75, 25.87], [-1.39, 5.79, 25.93], [-4.17, 7.67, 27.83], [-2.82, 1.89, 27.89], [-2.74, 5.79, 27.87], [-4.15, 3.87, 27.99], [-1.4, 5.98, 29.84], [-5.36, 7.62, 29.91], [-5.69, 3.78, 29.86], [-1.26, 1.95, 29.72], [-4.94, 3.8, 7.23], [-1.85, 5.8, 7.21], [-1.89, 1.84, 7.25], [-4.99, 7.72, 7.26], [-9.53, 3.8, 8.44], [-8.22, 5.78, 8.46], [-8.22, 1.87, 8.47], [-9.59, 7.72, 8.47], [-6.83, 1.85, 10.36], [-10.94, 3.82, 10.37], [-0.0, 7.69, 10.39], [-6.84, 5.77, 10.39], [-9.57, 7.66, 12.29], [-8.21, 1.87, 12.31], [-8.2, 5.75, 12.31], [-9.57, 3.84, 12.33], [-6.84, 5.72, 14.23], [0.0, 7.68, 14.25], [0.0, 3.8, 14.25], [-6.84, 1.89, 14.27], [-9.57, 3.79, 16.17], [-8.21, 5.75, 16.19], [-8.21, 1.88, 16.19], [-9.57, 7.71, 16.2], [-6.84, 1.86, 18.1], [0.0, 3.82, 18.12], [0.0, 7.7, 18.12], [-6.84, 5.78, 18.14], [-9.57, 7.69, 20.04], [-8.21, 1.89, 20.06], [-8.21, 5.77, 20.06], [-9.57, 3.85, 20.08], [-6.84, 5.76, 21.98], [0.0, 7.72, 22.0], [0.0, 3.84, 22.0], [-6.84, 1.92, 22.02], [-9.57, 3.83, 23.92], [-8.21, 5.79, 23.94], [-8.21, 1.91, 23.94], [-9.57, 7.75, 23.96], [-6.82, 1.92, 25.85], [-0.01, 3.83, 25.89], [-0.04, 7.73, 25.85], [-6.8, 5.81, 25.86], [-9.56, 7.73, 27.7], [-8.14, 1.89, 27.82], [-8.2, 5.83, 27.72], [-9.5, 3.88, 27.82], [-6.87, 5.78, 29.64], [-10.77, 0.06, 29.72], [-0.2, 4.03, 29.47], [-6.88, 1.73, 29.85], [-10.41, 3.8, 7.23], [-7.32, 5.8, 7.21], [-7.36, 1.84, 7.25], [-10.46, 7.72, 7.26], [-10.54, 4.34, 53.17], [-8.94, 6.61, 53.2], [-10.68, 0.28, 51.32], [-1.58, 5.41, 51.32], [-10.72, 4.08, 48.96], [-8.73, 6.91, 48.95], [-10.64, 0.33, 46.91], [-1.52, 5.5, 46.91], [-10.64, 4.21, 44.79], [-8.81, 6.79, 44.79], [-10.64, 0.33, 42.67], [-1.52, 5.5, 42.67], [-10.64, 4.21, 40.55], [-8.81, 6.79, 40.55], [-10.64, 0.33, 38.43], [-1.52, 5.5, 38.43], [-10.62, 4.19, 36.34], [-8.82, 6.83, 36.2], [-10.74, 0.24, 34.31], [-1.38, 5.51, 34.14], [-10.81, 3.91, 32.41], [-8.37, 5.77, 31.4], [-3.25, 6.93, 53.17], [-1.65, 1.44, 53.2], [-3.38, 2.87, 51.32], [-5.23, 0.24, 51.32], [-3.43, 6.67, 48.96], [-1.44, 1.74, 48.95], [-3.34, 2.91, 46.91], [-5.17, 0.33, 46.91], [-3.34, 6.79, 44.79], [-1.52, 1.62, 44.79], [-3.34, 2.91, 42.67], [-5.17, 0.33, 42.67], [-3.34, 6.79, 40.55], [-1.52, 1.62, 40.55], [-3.34, 2.91, 38.43], [-5.17, 0.33, 38.43], [-3.51, 6.78, 36.28], [-1.48, 1.64, 36.28], [-3.58, 2.7, 34.27], [-5.24, 0.34, 34.23], [-3.37, 6.76, 31.86], [-1.86, 1.77, 31.97], [-6.9, 1.76, 53.17], [-5.29, 4.03, 53.2], [-7.03, 5.45, 51.32], [-8.87, 2.83, 51.32], [-7.08, 1.5, 48.96], [-5.08, 4.32, 48.95], [-6.99, 5.5, 46.91], [-8.81, 2.91, 46.91], [-6.99, 1.62, 44.79], [-5.17, 4.21, 44.79], [-6.99, 5.5, 42.67], [-8.81, 2.91, 42.67], [-6.99, 1.62, 40.55], [-5.17, 4.21, 40.55], [-6.99, 5.5, 38.43], [-8.81, 2.91, 38.43], [-7.04, 1.53, 36.24], [-5.16, 4.24, 36.3], [-6.89, 5.35, 33.95], [-8.77, 3.02, 34.29], [-8.81, 0.8, 31.67], [-4.82, 4.2, 31.98]], "largest_force_eV_per_A": 0.049}, "notes_on_the_results": {"warnings": ["Alone, the slab of Si₃Ge has states deep in its gap, as a face that isn't fully reconstructed does. Its bare levels, the dipole and the work may therefore be far from a real surface's, and so may the line-up where the crystals hardly bond.", "Spin–orbit coupling may close or invert PbSe's gap, so its edges may be out by a few tenths of an eV.", "The gap is broken only by edges that were corrected afterwards, with no charge allowed to follow.", "The joined cell has rearranged, moving an atom of Pb in PbSe by 2.0 Å, and another search could end elsewhere.", "The crystals have begun to react or mix, and the values include that. These atoms have lost at least half of their shortest bonds to their own crystal, and are bonded to the other: 1 Pb of PbSe (from Se to Si).", "The comparison with measurements had no search of the whole zone, and took every spin–orbit shift from r²SCAN, so it doesn't test how the edges of PbSe are found here."]}, "run_times": ["structure search with the learned potential PET-MAD and D3 (170 atoms): 292 s on 16 vCPUs (Intel Xeon).", "r²SCAN+rVV10 potentials and edges of a bulk crystal in our DFT code, 2 runs (2 to 4 atoms): 4 s each on 16 vCPUs (AMD EPYC).", "HSE06 band edges of a bulk crystal in our DFT code, 2 runs (2 to 4 atoms): 6 to 7 s each on 16 vCPUs (AMD EPYC).", "r²SCAN+rVV10 relaxation of a slab in our DFT code, 3 runs (66 to 170 atoms): 109 to 788 s each on 16 vCPUs (Intel Xeon).", "r²SCAN+rVV10 single point of a slab in our DFT code, 3 runs (66 to 170 atoms): 75 to 554 s each on 16 vCPUs (Intel Xeon).", "HSE06 band edges of Si₃Ge, at listed points and over the zone, in our DFT code (4 atoms): 11 s on 16 vCPUs (AMD EPYC).", "HSE06 band edges of PbSe, at listed points and over the zone, in our DFT code (2 atoms): 9 s on 16 vCPUs (Intel Xeon).", "HSE06 band edges of PbSe over the zone, without and with spin–orbit coupling, each started from r²SCAN, in our DFT code (2 atoms): 41 s on 16 vCPUs (Intel Xeon)."]}